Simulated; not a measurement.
{"formula": "Ba3InSb3", "space_group": "Pnma", "property": "effective masses", "method": {"name": "r²SCAN+rVV10 without spin–orbit coupling or phonons, as the bare bands' conductivity masses, averaged over each edge's carriers at 300 K", "program": "The DFT code and BoltzTraP2 26.3.1", "known_error": "In our tests against HSE06 with spin–orbit coupling, r²SCAN's mean masses were 8% off for the electrons of 12 semiconductors and 13% off for the holes of nine, which were mostly too light."}, "notes": ["A carrier's mass is the harmonic mean over directions.", "The distance to the next band is the least at one k-point, among the states within 0.1 eV of the edge.", "Spin–orbit coupling on its heavy atoms can change the masses markedly.", "The remaining notes are on the crystal's structure and ground state.", "The ground state's band edges weren't searched for again with spin–orbit coupling, so its gap with that may be too wide. The ground state's two gaps alone don't show whether spin–orbit coupling has inverted the bands.", "With spin–orbit coupling a gap in r²SCAN+rVV10 is usually too narrow, unless the bands are inverted, so it needn't be nearer the real one than the gap without."], "caution": "The crystal's structure or ground state is in some doubt; see the notes after the results.", "structure": {"cell": {"a": 14.439, "b": 4.921, "c": 15.364}, "sites": [["Ba", "4c", 0.069, 0.25, 0.1106], ["Ba", "4c", 0.2741, 0.25, 0.2863], ["Ba", "4c", 0.3578, 0.25, 0.9941], ["In", "4c", 0.0638, 0.25, 0.7021], ["Sb", "4c", 0.0376, 0.25, 0.3488], ["Sb", "4c", 0.102, 0.25, 0.8873], ["Sb", "4c", 0.2449, 0.25, 0.6197]], "relaxed_in": "r²SCAN+rVV10", "starting_structure": "a guess, made by putting other elements into another crystal's structure, and relaxing or resizing it with learned potentials"}, "values": {"electron_mass_mₑ": 0.31, "electron_masses_by_direction_mₑ": {"along b": 0.14, "along a": 0.76, "along c": 0.81}, "electron_density_of_states_mass_mₑ": 0.43, "effective_density_of_conduction_states_at_300_K_per_cm3": 7e+18, "conduction_bottom_at": "Γ", "distance_to_the_next_conduction_band_eV": 0.01, "hole_mass_mₑ": 0.45, "hole_masses_by_direction_mₑ": {"along b": 0.23, "along c": 0.7, "along a": 1.1}, "hole_density_of_states_mass_mₑ": 0.54, "effective_density_of_valence_states_at_300_K_per_cm3": 1e+19, "valence_top_at": "Γ", "distance_to_the_next_valence_band_eV": 0.0}, "ground_state": {"method": "r²SCAN+rVV10", "program": "dft", "energy_above_hull_meV_per_atom": 0, "magnetic_order": "none"}, "notes_on_the_results": {"notes": ["The remaining notes are on the crystal's structure and ground state.", "In r²SCAN+rVV10, a gap as narrow as this crystal's is often half the real one, or less."]}, "run_times": {"this_property": ["r²SCAN+rVV10 single point with band energies, 6 runs (28 atoms, 24 k-points): from 34 s (bands at 19 k-points) to 4.0 min (bands at 320 k-points) on 16 vCPUs (Intel Xeon), summing to 16 min.", "BoltzTraP2, band interpolation and Boltzmann transport (28 atoms, 12 bands, 398 irreducible k-points): 5 s on 4 vCPUs (AMD EPYC).", "Together these used 4.2 vCPU-hours."]}}